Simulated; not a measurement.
{"formula": "SrI2·6H2O", "space_group": "P321", "property": "Bader charges", "method": {"name": "r²SCAN+rVV10, with Bader's analysis of the density", "program": "our DFT code", "known_error": "In our tests on over 100 crystals, our DFT code's and VASP's mean charges of an element differed by 0.01 e in the median, and by about 0.3 e at most, in perchlorates, where our DFT code's match a calculation with all the electrons."}, "notes": ["A Bader charge is not an oxidation state: in a salt it's usually smaller, and in an alloy it also counts how the atoms share the space.", "Our own script averages the atoms' charges, and gives any maximum of the density on a bond between two like atoms of a non-metal or metalloid to those atoms.", "The values leave out spin–orbit coupling.", "The remaining notes are on the crystal's structure and ground state.", "The gap in r²SCAN+rVV10 is typically 20 to 30% too narrow, by our tests.", "With spin–orbit coupling a gap in r²SCAN+rVV10 is usually too narrow, so it needn't be nearer the real one than the gap without."], "values": {"mean_charges_e": {"Sr": 1.72, "O": -1.25, "H": 0.59, "I": -0.68}, "mean_basin_volumes_Å3": {"Sr": 16.7, "O": 18.3, "H": 2.5, "I": 51.1}}, "structure": {"cell": {"a": 8.522, "c": 4.193}, "sites": [["Sr", "1a", 0, 0, 0], ["O", "3e", 0.2986, 0, 0], ["O", "3f", 0.7989, 0, 0.5], ["H", "6g", 0.0912, 0.4136, 0.909], ["H", "6g", 0.1035, 0.7801, 0.4775], ["I", "2d", "1/3", "2/3", 0.5472]], "relaxed_in": "r²SCAN+rVV10", "starting_structure": "a guess, made by putting other elements into another crystal's structure, and relaxing or resizing it with learned potentials"}, "ground_state": {"method": "r²SCAN+rVV10", "program": "our DFT code", "energy_above_hull_meV_per_atom": 0, "magnetic_order": "none"}, "notes_on_the_results": {"notes": ["The basins leave out 2% of the cell, where the density is under 0.001 electrons per bohr³."]}, "run_times": {"this_property": ["Our DFT code, r²SCAN+rVV10 single point with Bader charges (21 atoms, 180 k-points): 16 s on 16 vCPUs (Intel Xeon)."]}}